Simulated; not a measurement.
{"property": "nucleation of a metal on a surface: a small cluster, flat against heaped", "metal": "Fe", "atoms": 4, "substrate": "bare GaN(10-10)", "series": ["Fe clusters on bare GaN(10-10), by the number of atoms", "Clusters of 4 atoms on bare GaN(10-10), by the metal", "Clusters of 4 Fe atoms, by the substrate"], "slab": "The slab was cut from the bulk crystal, with 4 bilayers and a bare, relaxed back. The lowest 2 are held. Its cell has 96 atoms.", "method": "Plane-wave PAW DFT, with a dipole correction, a 2×2 k-mesh and 0.03 eV of Gaussian smearing, from which the energies are extrapolated to none. r²SCAN+rVV10 (cutoff 510 eV) chose the structures. PBEsol (510 eV) and rev-vdW-DF2 (510 eV) relaxed those again wherever they give a value, with no wider search. All are on r²SCAN+rVV10's lattice. HSE06+D3(BJ) (510 eV) gives single points on r²SCAN+rVV10's structures. In the DFT code each final energy had a search for lower electronic states with collinear spins, which doesn't try every magnetic order. There is no spin–orbit, zero-point or thermal term, and no vibrations were calculated. The free atom is in each method's lowest state, which needn't be the real atom's.", "search": "The learned potentials PET-MAD-S v1.6.0 and PET-OMat-S v1.0.0 (with D3) and a third one relaxed 450 random, grown and altered starts, and any that split or came within 4.3 Å of its periodic image was dropped. r²SCAN+rVV10 at 450 eV on a 1×1 k-mesh shifted off Γ began to relax 20 of their low structures, and went on with 8, of which 3 had the full settings. A potential also chose some of the relaxations' steps, but every structure here ends on DFT's own forces (at most 0.06 eV/Å, or 0.08 in the other relaxed methods).", "definitions": "A cluster is heaped if an atom sits on top of others, or stands over 1.2 Å above one and clearly further from the slab, so an upright one counts. Any other is called flat, and can be tilted, puckered or even three-dimensional. Either may be a saddle. One under which a bond of the slab has parted counts apart, as reacted. Reactions, alloying and defects weren't searched for. But for their difference, the energies are of the lower of flat and heaped, and a positive binding is a gain.", "known_errors": "This method missed our own marks against measurements. In r²SCAN+rVV10, dimers' binding on metals had a median error of 47% (0.09 eV; always guessing the measured median gives 34%), too strong in 6 of 14, with the right sign in 10 of 11 changes over 0.1 eV. Lone atoms' binding, nearly all on metals, had a median error of 26% (0.53 eV; always guessing the measured median gives 15%), too strong in 21 of 26, with the right sign in 48 of 62 changes over 0.1 eV. Whether the flat cluster of six is the lower gave the observed wetting in 50 of 59 pairs, and wrongly said 'wets' in 9 and 'does not wet' in 0, while guessing that metals alone are wetted gets 50. No nitride, silica or passivated face was among these. A search of twice the effort from another seed, on 25 random pairs of this sort, ended over 0.1 eV lower for 8 of 129 structures and as much higher for 1 (by at most 1.2 eV, or 11% of that one's binding against free atoms). It found 6 forms that the first hadn't, and missed 3. With a denser mesh (and a metal one layer thicker) or a wider sheet, the binding per atom of 12 clusters of four against free atoms moved by at most 0.09 eV (2%). Heaped less flat moved by at most 0.11 eV (10% of its mean size), but for one case whose new search missed the lowest heap, by 2.0 eV.", "doubts": ["Some of these results are doubtful; see the notes after them."], "note": "Its flat form's atoms differ in height by 0.9 Å, so that form isn't a level layer.", "energies_eV": {"heaped less flat, for the whole cluster (positive if flat is lower)": {"r²SCAN+rVV10": 0.51, "PBEsol": 0.13, "rev-vdW-DF2": 0.07, "HSE06+D3(BJ)": 0.92}, "binding per atom, against lone adatoms": {"r²SCAN+rVV10": 0.58, "PBEsol": 1.13, "rev-vdW-DF2": 0.89, "HSE06+D3(BJ)": 0.26}, "binding of the last atom, against a lone adatom": {"r²SCAN+rVV10": 1.02, "PBEsol": 1.36, "rev-vdW-DF2": 1.04}, "energy per atom over the bulk metal": {"r²SCAN+rVV10": 1.43, "PBEsol": 1.68, "rev-vdW-DF2": 1.49}, "binding per atom, against free atoms": {"r²SCAN+rVV10": 3.46, "PBEsol": 3.98, "rev-vdW-DF2": 3.54, "HSE06+D3(BJ)": 2.8}, "binding against two clusters, of 2 and 2 atoms": {"r²SCAN+rVV10": 1.15, "PBEsol": 1.07, "rev-vdW-DF2": 0.73, "HSE06+D3(BJ)": 1.62}}, "agreement_on_the_sign": {"heaped less flat, for the whole cluster (positive if flat is lower)": "all 4 methods agree", "binding per atom, against lone adatoms": "all 4 methods agree"}, "reacted_over_the_lowest_intact_in_r²SCAN+rVV10_eV": -0.54, "structures_in_r²SCAN+rVV10": {"surface_cell_ang": [[10.85, 0.0], [-4.94, 9.09]], "flat": {"shape": "three-dimensional", "raised_atoms": 0, "distances_between_neighbours_ang": [2.32, 2.34, 2.35, 2.51], "each_atom's_nearest_in_the_slab_ang": ["Ga 2.52, Ga 2.70", "N 1.95", "N 1.90", "N 1.95, N 1.98"], "heights_over_the_clean_slab's_highest_atom_but_H_ang": [2.2, 1.65, 1.68, 1.31], "largest_move_of_a_slab_atom_but_H_ang": 0.51, "bader_charge_e": 1.49, "atoms'_Hirshfeld_moments_muB": [3.2, 3.3, 3.4, -3.2], "moment_of_the_cell_muB": 6.0, "highest_filled_and_lowest_empty_level_on_the_mesh_from_the_vacuum_eV": [-4.0, -3.57], "binding_within_the_cluster_lifted_off_and_frozen_eV": 5.56, "binding_of_that_frozen_cluster_to_the_slab_eV": 8.26, "distance_to_its_periodic_image_ang": 6.0, "atoms_from_its_middle_ang": ["Fe -0.02 0.42 0.49", "Fe -0.45 -1.79 -0.06", "Fe 1.76 -1.03 -0.03", "Fe -1.30 2.40 -0.40"], "nearest_slab_atoms_ang": ["N 2.43 -1.25 -1.80", "N -0.36 -2.77 -1.74", "N -0.11 3.26 -1.69", "N -2.74 1.84 -1.65", "Ga -1.75 3.12 -2.74", "Ga 0.88 1.53 -1.59", "Ga -1.79 0.06 -1.51", "Ga 0.72 -1.40 -2.68", "Ga 3.33 -2.94 -1.61", "N -0.20 0.27 -2.69", "Ga -2.12 -2.96 -2.54", "Ga 3.57 0.10 -2.54", "Ga 0.54 -4.37 -1.98"]}, "heaped": {"shape": "three-dimensional", "raised_atoms": 1, "distances_between_neighbours_ang": [2.32, 2.32, 2.35, 2.35, 2.39, 2.63], "each_atom's_nearest_in_the_slab_ang": ["N 1.96", "N 1.96", "Ga 2.63, Ga 2.63", "N 3.99"], "heights_over_the_clean_slab's_highest_atom_but_H_ang": [1.62, 1.62, 2.2, 3.56], "largest_move_of_a_slab_atom_but_H_ang": 0.38, "bader_charge_e": 0.96, "atoms'_Hirshfeld_moments_muB": [3.3, 3.3, 3.3, 3.6], "moment_of_the_cell_muB": 14.0, "highest_filled_and_lowest_empty_level_on_the_mesh_from_the_vacuum_eV": [-4.11, -3.37], "binding_within_the_cluster_lifted_off_and_frozen_eV": 7.54, "binding_of_that_frozen_cluster_to_the_slab_eV": 5.77, "distance_to_its_periodic_image_ang": 8.5, "atoms_from_its_middle_ang": ["Fe 1.35 0.26 -0.63", "Fe -0.95 -1.00 -0.63", "Fe -0.67 1.23 -0.05", "Fe 0.27 -0.49 1.31"], "nearest_slab_atoms_ang": ["N 2.11 -0.58 -2.23", "N -0.66 -2.09 -2.23", "Ga -2.21 0.81 -2.14", "Ga 0.52 2.30 -2.14", "Ga 0.39 -0.72 -3.18", "Ga 3.24 0.79 -3.09", "Ga -2.42 -2.29 -3.09", "N -0.52 0.96 -3.21"]}, "reacted": {"shape": "three-dimensional", "distances_between_neighbours_ang": [2.36, 2.36, 2.4, 2.46, 2.77], "each_atom's_nearest_in_the_slab_ang": ["N 1.88", "N 1.94, N 1.95, N 2.01", "N 1.86", "Ga 2.42"], "heights_over_the_clean_slab's_highest_atom_but_H_ang": [1.78, 0.0, 1.72, 2.22], "slab_bonds_parted": {"Ga–Ga": 4, "Ga–N": 3}, "largest_move_of_a_slab_atom_but_H_ang": 3.02, "bader_charge_e": 2.0, "atoms'_Hirshfeld_moments_muB": [3.6, 3.4, 3.5, 3.2], "moment_of_the_cell_muB": 14.0, "highest_filled_and_lowest_empty_level_on_the_mesh_from_the_vacuum_eV": [-4.15, -3.62], "distance_to_its_periodic_image_ang": 8.0, "atoms_from_its_middle_ang": ["Fe -1.76 -0.11 0.35", "Fe 1.30 -0.37 -1.43", "Fe 0.05 1.40 0.29", "Fe 0.41 -0.92 0.79"], "nearest_slab_atoms_ang": ["N 0.49 1.38 -1.52", "N -2.27 -0.16 -1.45", "N 0.35 -1.76 -2.41", "N 3.12 -0.23 -2.27", "Ga 2.18 -2.46 0.20", "Ga -1.21 -1.93 -1.26", "Ga -1.22 1.13 -2.38", "Ga 0.04 -1.14 -4.19", "Ga 1.65 2.69 -2.30", "Ga 2.81 0.36 -4.15", "Ga 1.27 -3.46 -2.35", "Ga 4.14 1.24 -1.67", "Ga -1.01 4.08 -1.31", "Ga 4.09 -1.92 -2.24", "N 2.98 -3.28 -1.35"]}}, "states_in_HSE06+D3(BJ)": {"flat": {"moment_of_the_cell_muB": 6.0, "highest_filled_and_lowest_empty_level_on_the_mesh_from_the_vacuum_eV": [-4.08, -2.99]}, "heaped": {"moment_of_the_cell_muB": 14.0, "highest_filled_and_lowest_empty_level_on_the_mesh_from_the_vacuum_eV": [-4.3, -2.68]}, "clean slab": {"band_edges_from_the_vacuum_on_a_2x2_mesh_through_Gamma_eV": [-6.27, -3.46]}, "D3's_part_of_heaped_less_flat_which_can_jump_with_coordination_eV": 0.13}, "lone_adatom": {"binding_against_the_free_atom_eV": {"r²SCAN+rVV10": 2.87, "PBEsol": 2.85, "rev-vdW-DF2": 2.64, "HSE06+D3(BJ)": 2.54}, "in_r²SCAN+rVV10": {"each_atom's_nearest_in_the_slab_ang": ["N 1.93"], "heights_over_the_clean_slab's_highest_atom_but_H_ang": [1.56], "largest_move_of_a_slab_atom_but_H_ang": 0.4, "bader_charge_e": 0.46, "atoms'_Hirshfeld_moments_muB": [3.8], "moment_of_the_cell_muB": 4.0, "highest_filled_and_lowest_empty_level_on_the_mesh_from_the_vacuum_eV": [-4.74, -3.52]}}, "free_atom's_unpaired_electrons": {"r²SCAN+rVV10": 4.0, "PBEsol": 4.0, "rev-vdW-DF2": 4.0, "HSE06+D3(BJ)": 4.0}, "bulk_metal_cohesive_energy_eV": {"r²SCAN+rVV10": 4.88, "PBEsol": 5.66, "rev-vdW-DF2": 5.03}, "clean_slab_in_r²SCAN+rVV10": {"band_edges_from_the_vacuum_on_a_2x2_mesh_through_Gamma_eV": [-5.87, -3.91]}, "other_runs": "Those of the lone adatom, the clean slab and the other references are in this pair's record of two atoms, and each smaller cluster's in its own.", "notes_on_the_results": {"doubts": ["The lone adatom is only metastable. A separate search found one that stretches or opens a bond of the surface, and is more strongly bound by 0.94 eV in r²SCAN+rVV10 (25% of its binding).", "With 4 Fe a reacted structure lies lower in r²SCAN+rVV10, so the intact ones that the energies use are only metastable.", "The program questioned the state or energy of the flat cluster in HSE06+D3(BJ) (dispersion_reference_change) and the heaped cluster in HSE06+D3(BJ) (dispersion_reference_change)."]}, "run_times": ["relaxations with a learned potential, and not DFT, 5 runs (100 atoms): 1 to 15 s each on one shared H100.", "search for a cluster's structures on the learned potential PET-MAD-S v1.6.0 (100 atoms): 383 s on 8 vCPUs (AMD EPYC).", "search for a cluster's structures on the learned potential PET-OMat-S v1.0.0 (100 atoms): 323 s on 8 vCPUs (Intel Xeon).", "r²SCAN+rVV10 points of a first look at a cluster, in the DFT code, 9 runs (100 atoms): 12 to 14 s each on one H100.", "r²SCAN+rVV10 points of a first look at a cluster (first steps chosen on PET-MAD-S v1.6.0, corrected to them), in the DFT code, 6 runs (100 atoms): 19 to 22 s each on one H100.", "r²SCAN+rVV10 points of a first look at a cluster (first steps chosen on PET-OMat-S v1.0.0, corrected to them), in the DFT code, 5 runs (100 atoms): 18 to 20 s each on one H100.", "r²SCAN+rVV10 points that relax a cluster, in the DFT code, 3 runs (100 atoms): 12 to 13 s each on one H100.", "r²SCAN+rVV10 points that relax a cluster (first steps chosen on PET-OMat-S v1.0.0, corrected to them), in the DFT code, 4 runs (100 atoms): 20 to 48 s each on one H100.", "r²SCAN+rVV10 points that relax a cluster (first steps chosen on PET-MAD-S v1.6.0, corrected to them), in the DFT code (100 atoms): 40 s on one H100.", "r²SCAN+rVV10 points that relax a cluster, with the search for lower states, in the DFT code (100 atoms): 93 s on one H100.", "r²SCAN+rVV10 points that relax a cluster, with the search for lower states (first steps chosen on PET-OMat-S v1.0.0, corrected to them), in the DFT code, 2 runs (100 atoms): 41 to 66 s each on one H100.", "PBEsol points that relax a cluster, with the search for lower states, in the DFT code (100 atoms): 57 s on one H100.", "rev-vdW-DF2 points that relax a cluster, with the search for lower states, in the DFT code (100 atoms): 45 s on one H100.", "HSE06+D3(BJ) single point of a cluster on its slab, with the search for lower states, in the DFT code, 2 runs (100 atoms): 197 to 267 s each on one H100.", "r²SCAN+rVV10 single points of a cluster lifted off its slab, with the search for lower states, in the DFT code, 2 runs (4 atoms): 19 to 25 s each on one H100.", "PBEsol points that relax a cluster, with the search for lower states (first steps chosen on PET-OMat-S v1.0.0, corrected to them), in the DFT code (100 atoms): 62 s on one H100.", "rev-vdW-DF2 points that relax a cluster, with the search for lower states (first steps chosen on PET-OMat-S v1.0.0, corrected to them), in the DFT code (100 atoms): 66 s on one H100."]}